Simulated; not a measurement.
{"material": "Fm-3m ErAs(100) on F-43m InAs(100)", "family": "metals on semiconductors and insulators", "design": {"substrate": "InAs", "film": "ErAs", "fit": 1}, "method": "One abrupt interface between two stoichiometric slabs in vacuum, at 0 K, with the film strained to the substrate. Indices are on the axes of each space group's standard setting. Each crystal was relaxed beforehand in r²SCAN+rVV10 in VASP. The learned potential PET-MAD ranked its faces and endings, and with D3 chose the arrangement, and but for magnetic metals and some other magnets set the film's thinning and inner displacements and each slab's far face, which DFT holds as they are. r²SCAN+rVV10 in our DFT code (PAW, 480 eV, dipole correction) relaxed up to 6 Å on each side of the interface, and the same atoms of each slab alone, for up to three pairs of endings. The values are those of the pair with the highest work of separation less the cost of its two cuts, which is the potential's less what the bare slabs gain in DFT. Band edges are those of the unstrained bulk crystals in HSE06, plus any spin–orbit shift from r²SCAN in VASP, lined up by the atoms' potentials in each slab's middle, and followed to the interface along any field there.", "check_against_measurements": {"summary": "The barriers were compared with published measurements on 249 pairs, whatever face was measured and with a pair's two barriers related by its measured gap, and were 0.45 eV off for electrons and 0.53 for holes (root mean square), with the largest misses on wide gaps. Their differences between two substrates under one metal beat predicting none, though for electrons only narrowly without the gaps of over 5 eV, but those between two metals on one substrate didn't: they were 0.44 eV off against 0.38, though 70% of those measured at 0.2 eV or more had the right sign. The works were compared with those of 62 pairs, mostly from liquid drops on ceramics or glass and then raised by 28% (the median by which the solid metals' calculated surface energies exceed their liquids' measured surface tensions), and were 0.76 J/m² too high on average, most of all on nitrides, SiC and diamond, and their differences were worse than predicting none (1.04 against 0.54 J/m²). The dipole is unchecked. Where two metals' barriers were calculated to differ by 0.65 eV or more, the measured difference was typically a third of that, so a ranking of metals is the calculation's, and may not hold in real contacts. The 25 electron barriers that were calculated at 0.6 eV or less, with 1.5 eV or more for holes, were 0.5 eV too low on average. About a fifth of the library was added after this comparison: most of its magnets, ordered alloys and semimetals, every crystal of over 24 atoms, and those with Pr, Nd or a noble gas. Eleven electron barriers with those metals, seven of them Cr's, were then 0.77 eV off, or 0.43 without Cr on BN, which was 2.2 eV too low. Three more were stopped unfinished.", "properties": {"electron barrier": {"bar": "missed, with an error in a change of substrate of 0.63 eV, against a bar of 0.40 and 1.31 for predicting no change", "least_change_taken_as_resolved": "0.65 eV"}, "hole barrier": {"bar": "missed, with an error in a change of substrate of 0.80 eV, against a bar of 0.40 and 1.71 for predicting no change", "least_change_taken_as_resolved": "0.8 eV"}}, "failed": {"a barrier's change between two metals on one substrate": "an error of 0.44 eV, against a bar of 0.40 and 0.38 for predicting no change", "work of separation": "an error in a change of 1.04 J/m², against a bar of 0.45 and 0.54 for predicting no change"}}, "known_limit": "Against measurements of liquid metals on crystals with a gap, this method's works of separation did worse than predicting no change. They are those of ideal, clean faces, and can be many times the measured ones, above all on diamond, SiC and nitrides. Where our DFT code holds a lanthanide's 4f shell in the core, it uses pslibrary's PAW files with an added f projector. That projector was set by agreement with VASP, so a repeat in VASP isn't wholly independent. Our DFT code often warns that a k-mesh, which is shifted off Γ, lacks the crystal's symmetry. For 107 bulk crystals with that warning, the HSE06 gaps were within 0.1 eV of VASP's. Its effect on the slabs is untested.", "warnings": ["The 4f electrons of Er are held in the core, as for a trivalent atom, by pslibrary's PAW files with an added f projector that was set by agreement with VASP.", "Nothing tests how far the two crystals would react in time, or whether this interface could be grown. Other faces, endings or oxygen contents can give very different values."], "caution": "Some of these results are doubtful; see the notes after them.", "substrate": {"formula": "InAs", "space_group": "F-43m", "lattice_lengths_A": [6.088, 6.088, 6.088], "face": "(100)", "cells_in_the_ending": 2, "outer_planes_before_relaxing": "In, As₂ at 1.5 Å", "on_the_relaxed_bare_face": "each element's outermost atom lies at a depth of 0.0 Å for In and 0.2 Å for As", "hse06_gap_eV": 0.29, "r2scan_rvv10_gap_without_spin_orbit_coupling_eV": 0.12, "spin_orbit_coupling_included": true, "bare_ionisation_energy_eV": 4.78, "bare_electron_affinity_eV": 4.49}, "film": {"formula": "ErAs", "space_group": "Fm-3m", "lattice_lengths_A": [5.739, 5.739, 5.739], "face": "(100)", "cells_in_the_ending": 1, "outer_planes_before_relaxing": "ErAs, ErAs at 2.9 Å", "on_the_relaxed_bare_face": "each element's outermost atom lies at a depth of 0.0 Å for As and 0.2 Å for Er", "note": "The lattice lengths are the unstrained crystal's, and the bare levels the strained film's.", "bare_work_function_eV": 4.11}, "fit": "9 cells of ErAs(100) on 8 of InAs(100), with [01-1] along [001], in 148.2 Å² and 218 atoms; the film is strained by +0.0% and +0.0% in the plane and +0.2% along its normal", "values": {"electron_barrier_eV": -0.05, "hole_barrier_eV": 0.34, "work_of_separation_J_per_m2": 0.69, "shortest_distance_across_A": 2.68, "interface_dipole_eV": -0.33}, "standard_errors": {"electron_barrier_eV": 0.2, "hole_barrier_eV": 0.2, "interface_dipole_eV": 0.2}, "definitions": {"electron_barrier_eV": "The substrate's conduction edge less the Fermi level.", "hole_barrier_eV": "The Fermi level less the substrate's valence edge.", "work_of_separation_J_per_m2": "The energy to part the interface into two relaxed slabs, with the film still strained.", "shortest_distance_across_A": "The shortest distance between an atom of the substrate and one of the film.", "interface_dipole_eV": "How far joining raises the film's levels against the substrate's, from where a common vacuum level puts them.", "standard_errors": "Rough allowances for tied endings, a field in a slab, charge in r²SCAN's bands or a semimetal's gap on the k-mesh. They aren't statistical, and leave out the method's own error."}, "search": ["the learned potential PET-MAD, with D3's dispersion, relaxed 32 placings of 2 pairs of endings, and has a work of separation of 0.73 J/m² for this one", "InAs(100) is made neutral by a partly filled outer plane, and ends, before relaxing and in 2 cells of its face, in In, As₂ at 1.5 Å", "ErAs ends, before relaxing and in one cell of its face, in ErAs, ErAs at 2.9 Å", "the potential has no spin, and was given Y in place of Er"], "other_endings": ["in the same DFT with InAs ending in As, In₂ at 1.5 Å, which ranks 0.33 J/m² behind: electron barrier −0.19 eV, hole barrier 0.48 eV, dipole −0.30 eV and work of separation 0.71 J/m², with a bare ionisation energy of 4.88 eV for InAs and As–As nearest across (its joined cell's furthest atom, of As, moved 1.23 Å; less sure, for a field in a slab, a negative barrier, a rearranged joined cell and a rearranged bare slab)"], "bonding": "shortest distance across 2.68 Å (As–In, the film's atom first); contacts within 1.17 times their covalent radii and 0.7 Å of both atoms' shortest: As–In 2.7 per nm² at 2.68–2.71 Å, Er–As 5.4 per nm² at 3.08–3.28 Å, Er–In 1.3 per nm² at 3.26 Å", "structure": {"cell_A": [[8.609, 8.609, 0.0], [-8.609, 8.609, 0.0], [0.0, 0.0, 50.4]], "symbols": "In As As In In As As In In As As In In As As In In As As In In As As In In As As In In As As In In As As In In As As In In As As In In As As In In As As In In As As In In As As In In As As In In As As In In As As In In As As In In As As In In As As In In As As In In As As In In As As In In As As In In As As In In As As In In As As In In As As In In As As In In As As In In As As In Er As Er As Er As Er As Er As Er As Er As Er As Er As Er As Er As Er As Er As Er As Er As Er As Er As Er As Er As Er As Er As Er As Er As Er As Er As Er As Er As Er As Er As Er As Er As Er As Er As Er As Er As Er As Er As Er As Er As Er As Er As Er As Er As Er As Er As", "substrate_atoms": 128, "positions_from_the_learned_potential_A": [[-4.3, 4.3, 7.01], [1.82, 4.31, 7.13], [-1.81, 4.31, 7.13], [-2.15, 6.46, 8.73], [-2.15, 2.15, 8.73], [-0.0, 2.15, 10.27], [0.0, 6.46, 10.27], [4.3, 4.3, 11.78], [-0.0, 4.3, 11.78], [2.15, 4.3, 13.3], [-2.15, 4.3, 13.3], [2.15, 2.15, 14.82], [-2.15, 2.15, 14.82], [-0.0, 2.15, 16.35], [0.0, 6.46, 16.35], [-4.3, 4.3, 17.87], [0.0, 4.3, 17.87], [2.15, 4.3, 19.39], [-2.15, 4.3, 19.39], [2.15, 2.15, 20.91], [2.15, 6.46, 20.91], [0.0, 2.15, 22.43], [0.0, 6.46, 22.43], [-4.3, 4.3, 23.95], [0.0, 4.3, 23.95], [2.14, 4.37, 25.47], [-2.14, 4.37, 25.48], [-2.19, 6.43, 27.16], [6.45, 10.75, 26.84], [-0.01, 1.46, 28.31], [-0.0, 6.41, 28.78], [-0.01, 3.86, 29.12], [-8.6, 8.61, 7.01], [-2.49, 8.61, 7.13], [-6.11, 8.61, 7.13], [2.15, 2.16, 8.73], [-6.46, 6.46, 8.73], [-4.3, 6.45, 10.27], [-4.3, 10.77, 10.27], [-0.0, 8.61, 11.78], [-4.3, 8.61, 11.78], [-2.15, 8.61, 13.3], [-6.46, 8.61, 13.3], [-2.15, 6.46, 14.82], [-6.46, 6.46, 14.82], [-4.3, 6.46, 16.35], [-4.3, 10.76, 16.35], [-8.61, 8.61, 17.87], [-4.3, 8.61, 17.87], [-2.15, 8.61, 19.39], [-6.46, 8.61, 19.39], [-2.15, 6.46, 20.91], [-2.15, 10.76, 20.91], [-4.3, 6.46, 22.43], [-4.3, 10.76, 22.43], [-8.61, 8.61, 23.95], [-4.3, 8.61, 23.95], [-2.17, 8.61, 25.6], [-6.43, 8.6, 25.36], [-6.46, 10.75, 26.84], [2.15, 15.06, 26.85], [-4.5, 6.13, 28.62], [-4.51, 11.09, 28.62], [-4.89, 8.61, 29.13], [0.01, 8.61, 7.01], [6.12, 8.61, 7.13], [2.5, 8.61, 7.13], [2.15, 10.77, 8.73], [2.15, 6.46, 8.73], [4.3, 6.45, 10.27], [4.3, 10.77, 10.27], [8.61, 8.61, 11.78], [4.3, 8.61, 11.78], [6.46, 8.61, 13.3], [2.15, 8.61, 13.3], [6.46, 6.46, 14.82], [2.15, 6.46, 14.82], [4.3, 6.46, 16.35], [4.3, 10.76, 16.35], [0.0, 8.61, 17.87], [4.3, 8.61, 17.87], [6.46, 8.61, 19.39], [2.15, 8.61, 19.39], [-2.15, 15.07, 20.91], [6.46, 10.76, 20.91], [4.3, 6.46, 22.43], [4.3, 10.76, 22.43], [0.0, 8.61, 23.95], [4.3, 8.61, 23.95], [6.43, 8.6, 25.36], [2.17, 8.6, 25.6], [2.18, 10.78, 27.16], [2.18, 6.43, 27.16], [4.5, 6.13, 28.62], [4.5, 11.08, 28.62], [4.88, 8.61, 29.14], [-4.3, 12.91, 7.01], [1.82, 12.92, 7.13], [-1.81, 12.92, 7.13], [6.46, 6.46, 8.73], [-2.15, 10.76, 8.73], [-0.0, 10.75, 10.27], [0.0, 15.07, 10.27], [4.3, 12.91, 11.78], [-0.0, 12.91, 11.78], [2.15, 12.91, 13.3], [-2.15, 12.91, 13.3], [2.15, 10.76, 14.82], [-2.15, 10.76, 14.82], [-0.0, 10.76, 16.35], [0.0, 15.07, 16.35], [-4.3, 12.91, 17.87], [0.0, 12.91, 17.87], [2.15, 12.91, 19.39], [-2.15, 12.91, 19.39], [2.15, 10.76, 20.91], [2.15, 15.07, 20.91], [-0.0, 10.76, 22.43], [0.0, 15.07, 22.43], [-4.3, 12.91, 23.95], [0.0, 12.91, 23.95], [2.14, 12.84, 25.47], [-2.14, 12.84, 25.47], [6.45, 6.46, 26.85], [-2.19, 10.79, 27.16], [-0.01, 10.8, 28.77], [-0.0, 15.74, 28.31], [-0.01, 13.35, 29.12], [-2.88, 14.34, 43.24], [-0.0, 14.34, 43.39], [-0.0, 14.34, 40.44], [-2.87, 14.34, 40.41], [-2.87, 14.34, 37.52], [-0.0, 14.34, 37.52], [-0.0, 14.34, 34.59], [5.74, 5.74, 34.57], [5.65, 5.69, 31.62], [-0.01, 14.3, 31.67], [-0.01, 17.21, 43.24], [-5.74, 8.6, 43.39], [-5.74, 8.6, 40.44], [-0.0, 17.21, 40.41], [-0.0, 17.21, 37.52], [-5.74, 8.6, 37.52], [-5.78, 8.6, 34.6], [-0.0, 17.21, 34.49], [-0.0, 17.21, 31.05], [-5.77, 8.6, 31.67], [-5.75, 11.47, 43.24], [-2.87, 11.47, 43.39], [-2.87, 11.47, 40.44], [-5.74, 11.47, 40.41], [-5.74, 11.47, 37.52], [-2.87, 11.47, 37.52], [-2.88, 11.49, 34.62], [-5.75, 11.46, 34.57], [-5.66, 11.51, 31.62], [-2.84, 11.46, 31.76], [-0.01, 11.47, 43.24], [2.87, 11.47, 43.39], [2.87, 11.47, 40.44], [-0.0, 11.47, 40.41], [-0.0, 11.47, 37.52], [2.87, 11.47, 37.52], [2.87, 11.49, 34.62], [-0.0, 11.48, 34.66], [-0.0, 11.38, 31.77], [2.83, 11.46, 31.75], [2.86, 14.34, 43.24], [-2.87, 5.73, 43.39], [-2.87, 5.73, 40.44], [2.87, 14.34, 40.41], [2.87, 14.34, 37.52], [-2.87, 5.73, 37.52], [-2.88, 5.71, 34.62], [2.86, 14.35, 34.57], [-5.66, 5.69, 31.62], [-2.83, 5.74, 31.76], [-2.88, 8.6, 43.24], [-0.0, 8.6, 43.39], [-0.0, 8.6, 40.44], [-2.87, 8.6, 40.41], [-2.87, 8.6, 37.52], [-0.0, 8.6, 37.52], [-0.0, 8.6, 34.67], [-2.9, 8.6, 34.66], [-2.81, 8.6, 31.88], [-0.0, 8.6, 31.84], [2.86, 8.6, 43.24], [5.74, 8.6, 43.39], [5.74, 8.6, 40.44], [2.87, 8.6, 40.41], [2.87, 8.6, 37.52], [5.74, 8.6, 37.52], [5.78, 8.6, 34.6], [2.89, 8.6, 34.66], [2.79, 8.6, 31.89], [5.77, 8.6, 31.67], [5.73, 11.47, 43.24], [-0.0, 2.86, 43.39], [-0.0, 2.86, 40.44], [5.74, 11.47, 40.41], [5.74, 11.47, 37.52], [-0.0, 2.86, 37.52], [-0.0, 2.85, 34.59], [5.74, 11.46, 34.57], [5.65, 11.51, 31.62], [-0.01, 2.91, 31.67], [-0.01, 5.73, 43.24], [2.87, 5.73, 43.39], [2.87, 5.73, 40.44], [-0.0, 5.73, 40.41], [-0.0, 5.73, 37.52], [2.87, 5.73, 37.52], [2.87, 5.71, 34.62], [-0.0, 5.72, 34.66], [-0.01, 5.82, 31.77], [2.83, 5.74, 31.76]], "relaxed_positions_A": [[-4.3, 4.3, 7.01], [1.82, 4.31, 7.13], [-1.81, 4.31, 7.13], [-2.15, 6.46, 8.73], [-2.15, 2.15, 8.73], [-0.0, 2.15, 10.27], [0.0, 6.46, 10.27], [4.3, 4.3, 11.78], [0.0, 4.3, 11.78], [2.15, 4.3, 13.3], [-2.15, 4.3, 13.3], [2.15, 2.15, 14.82], [-2.15, 2.15, 14.82], [0.0, 2.15, 16.35], [0.0, 6.46, 16.35], [-4.3, 4.3, 17.87], [0.0, 4.3, 17.87], [2.15, 4.3, 19.39], [-2.15, 4.3, 19.39], [2.15, 2.15, 20.91], [2.15, 6.46, 20.91], [0.0, 2.15, 22.43], [0.0, 6.46, 22.43], [-4.3, 4.3, 23.95], [0.0, 4.3, 23.95], [2.14, 4.37, 25.47], [-2.14, 4.37, 25.48], [-2.18, 6.43, 27.17], [6.44, 10.75, 26.85], [-0.0, 1.54, 28.32], [-0.0, 6.47, 28.79], [-0.0, 3.92, 29.16], [-8.6, 8.61, 7.01], [-2.49, 8.61, 7.13], [-6.11, 8.61, 7.13], [2.15, 2.16, 8.73], [-6.46, 6.46, 8.73], [-4.3, 6.45, 10.27], [-4.3, 10.77, 10.27], [0.0, 8.61, 11.78], [-4.3, 8.61, 11.78], [-2.15, 8.61, 13.3], [-6.46, 8.61, 13.3], [-2.15, 6.46, 14.82], [-6.46, 6.46, 14.82], [-4.3, 6.46, 16.35], [-4.3, 10.76, 16.35], [-8.61, 8.61, 17.87], [-4.3, 8.61, 17.87], [-2.15, 8.61, 19.39], [-6.46, 8.61, 19.39], [-2.15, 6.46, 20.91], [-2.15, 10.76, 20.91], [-4.3, 6.46, 22.43], [-4.3, 10.76, 22.43], [-8.61, 8.61, 23.95], [-4.3, 8.61, 23.95], [-2.17, 8.61, 25.6], [-6.44, 8.61, 25.36], [-6.45, 10.75, 26.85], [2.16, 15.07, 26.85], [-4.49, 6.13, 28.62], [-4.49, 11.09, 28.62], [-4.89, 8.61, 29.12], [0.01, 8.61, 7.01], [6.12, 8.61, 7.13], [2.5, 8.61, 7.13], [2.15, 10.77, 8.73], [2.15, 6.46, 8.73], [4.3, 6.45, 10.27], [4.3, 10.77, 10.27], [8.61, 8.61, 11.78], [4.3, 8.61, 11.78], [6.46, 8.61, 13.3], [2.15, 8.61, 13.3], [6.46, 6.46, 14.82], [2.15, 6.46, 14.82], [4.3, 6.46, 16.35], [4.3, 10.76, 16.35], [0.0, 8.61, 17.87], [4.3, 8.61, 17.87], [6.46, 8.61, 19.39], [2.15, 8.61, 19.39], [-2.15, 15.07, 20.91], [6.46, 10.76, 20.91], [4.3, 6.46, 22.43], [4.3, 10.76, 22.43], [0.0, 8.61, 23.95], [4.3, 8.61, 23.95], [6.44, 8.61, 25.36], [2.17, 8.61, 25.6], [2.18, 10.78, 27.18], [2.18, 6.43, 27.18], [4.49, 6.13, 28.62], [4.49, 11.09, 28.62], [4.88, 8.61, 29.12], [-4.3, 12.91, 7.01], [1.82, 12.92, 7.13], [-1.81, 12.92, 7.13], [6.46, 6.46, 8.73], [-2.15, 10.76, 8.73], [-0.0, 10.75, 10.27], [0.0, 15.07, 10.27], [4.3, 12.91, 11.78], [0.0, 12.91, 11.78], [2.15, 12.91, 13.3], [-2.15, 12.91, 13.3], [2.15, 10.76, 14.82], [-2.15, 10.76, 14.82], [0.0, 10.76, 16.35], [0.0, 15.07, 16.35], [-4.3, 12.91, 17.87], [0.0, 12.91, 17.87], [2.15, 12.91, 19.39], [-2.15, 12.91, 19.39], [2.15, 10.76, 20.91], [2.15, 15.07, 20.91], [0.0, 10.76, 22.43], [0.0, 15.07, 22.43], [-4.3, 12.91, 23.95], [0.0, 12.91, 23.95], [2.14, 12.84, 25.48], [-2.14, 12.84, 25.48], [6.44, 6.46, 26.85], [-2.18, 10.79, 27.18], [-0.0, 10.74, 28.79], [0.0, 15.67, 28.32], [-0.0, 13.29, 29.16], [-2.88, 14.35, 43.16], [-0.0, 14.35, 43.31], [-0.0, 14.34, 40.36], [-2.87, 14.35, 40.33], [-2.87, 14.34, 37.44], [-0.0, 14.34, 37.44], [-0.0, 14.35, 34.57], [5.74, 5.75, 34.54], [5.65, 5.7, 31.66], [-0.0, 14.3, 31.68], [-0.01, 17.22, 43.16], [-5.74, 8.61, 43.31], [-5.74, 8.6, 40.36], [-0.0, 17.22, 40.33], [-0.0, 17.21, 37.44], [-5.74, 8.6, 37.44], [-5.78, 8.6, 34.57], [-0.0, 17.21, 34.45], [-0.0, 17.21, 31.08], [-5.77, 8.6, 31.65], [-5.75, 11.48, 43.16], [-2.87, 11.48, 43.31], [-2.87, 11.47, 40.36], [-5.74, 11.48, 40.33], [-5.74, 11.47, 37.44], [-2.87, 11.47, 37.44], [-2.87, 11.49, 34.58], [-5.75, 11.46, 34.54], [-5.65, 11.51, 31.66], [-2.83, 11.46, 31.72], [-0.01, 11.48, 43.16], [2.87, 11.48, 43.31], [2.87, 11.47, 40.36], [-0.0, 11.48, 40.33], [-0.0, 11.47, 37.44], [2.87, 11.47, 37.44], [2.86, 11.49, 34.58], [-0.0, 11.48, 34.63], [-0.0, 11.39, 31.8], [2.83, 11.46, 31.72], [2.86, 14.35, 43.16], [-2.87, 5.74, 43.31], [-2.87, 5.73, 40.36], [2.87, 14.35, 40.33], [2.87, 14.34, 37.44], [-2.87, 5.73, 37.44], [-2.87, 5.71, 34.58], [2.86, 14.36, 34.54], [-5.65, 5.7, 31.66], [-2.83, 5.75, 31.72], [-2.88, 8.61, 43.16], [-0.0, 8.61, 43.31], [-0.0, 8.6, 40.36], [-2.87, 8.61, 40.33], [-2.87, 8.6, 37.44], [-0.0, 8.6, 37.44], [-0.0, 8.6, 34.64], [-2.9, 8.6, 34.62], [-2.79, 8.6, 31.9], [-0.0, 8.6, 31.82], [2.86, 8.61, 43.16], [5.74, 8.61, 43.31], [5.74, 8.6, 40.36], [2.87, 8.61, 40.33], [2.87, 8.6, 37.44], [5.74, 8.6, 37.44], [5.78, 8.6, 34.57], [2.89, 8.6, 34.62], [2.78, 8.6, 31.9], [5.76, 8.6, 31.65], [5.73, 11.48, 43.16], [-0.0, 2.87, 43.31], [-0.0, 2.86, 40.36], [5.74, 11.48, 40.33], [5.74, 11.47, 37.44], [-0.0, 2.86, 37.44], [-0.0, 2.86, 34.57], [5.74, 11.46, 34.54], [5.65, 11.51, 31.66], [-0.0, 2.91, 31.67], [-0.01, 5.74, 43.16], [2.87, 5.74, 43.31], [2.87, 5.73, 40.36], [-0.0, 5.74, 40.33], [-0.0, 5.73, 37.44], [2.87, 5.73, 37.44], [2.86, 5.71, 34.58], [-0.0, 5.73, 34.63], [-0.0, 5.82, 31.8], [2.83, 5.75, 31.72]], "largest_force_eV_per_A": 0.021}, "notes_on_the_results": {"warnings": ["InAs's bare levels, and so the dipole, are those of its partly filled plane, and may be far from a real surface's. So may the line-up, where the crystals hardly bond.", "r²SCAN all but closes InAs's gap, so its edges are less sure.", "The Fermi level has reached r²SCAN's own conduction band, whose carriers hold it back, so the barriers are less sure. The edges are read just behind the relaxed atoms.", "A negative barrier's size isn't reliable, since the edges were corrected after the charge had settled, and the k-mesh misses the band's extremum. It means that there is little or no barrier, and that the other is about the gap.", "ErAs has few states at its Fermi level, which its faces, strain or doping can therefore move, and it's calculated without spin–orbit coupling.", "Alone, the slab of InAs has rearranged, moving an atom of In by 1.2 Å. Its bare levels are that slab's, and the work is measured against it."]}, "run_times": ["structure search with the learned potential PET-MAD and D3 (218 atoms): 557 s on 16 vCPUs (AMD EPYC).", "r²SCAN+rVV10 potentials and edges of a bulk crystal in our DFT code (2 atoms): 4 s on 16 vCPUs (AMD EPYC).", "HSE06 band edges of a bulk crystal in our DFT code (2 atoms): 6 s on 16 vCPUs (AMD EPYC).", "r²SCAN+rVV10 relaxation of a slab in our DFT code, 5 runs (90 to 218 atoms): 211 to 3,984 s each on 16 vCPUs (AMD EPYC, Intel Xeon).", "r²SCAN+rVV10 single point of a slab in our DFT code, 4 runs (128 to 218 atoms): 150 to 961 s each on 60 vCPUs (AMD EPYC, Intel Xeon).", "r²SCAN+rVV10 single point of a slab in our DFT code (90 atoms): 105 s on 16 vCPUs (Intel Xeon)."]}